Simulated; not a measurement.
{"property": "segregation of a dopant, solute or vacancy to a planar fault", "host": "C", "host_structure": "diamond-cubic", "fault": "intrinsic stacking fault on (1 1 1)", "guest": "interstitial Li, at a charge of +1", "series": ["Interstitials at the intrinsic stacking fault on (1 1 1) in diamond-cubic C"], "definition": "A segregation energy is that of the cell with the guest at a site, less that with it at the reference, 9.5 Å from the fault's middle. A negative one means that the fault binds the guest. The cell has a uniform background of opposite charge, and no free carriers. The record is for this charge alone, which needn't be the stable one.", "method": "r²SCAN in VASP 6.6.1, with plane waves and PAW, in a fixed periodic cell of 264 sites, in which the faults lie 23 Å apart and the guest 8.7 Å from its images. The learned potential PET-MAD, which knows no charge, relaxed 24 starts, in the empty spheres and bonds near the fault and far from it. r²SCAN relaxed every atom from 13 starts, among them the potential's lowest forms, shaken and without symmetry. It took the PAW files C and Li_sv, and our own optimiser moved the atoms. Any Bader charges are critic2's, on VASP's grid, and any moments are within the PAW spheres. The plane waves had a cutoff of 520 eV, with Gaussian smearing of 0.01 eV, and energies are taken to zero width. The k-mesh was 3×3×1, shifted off Γ. Each final structure was run with and without spin, unless it had closed shells and a gap of over 0.4 eV, and the lower state kept. HSE06 and PBEsol repeated the main sites as single points on r²SCAN's structures, at 520 and 520 eV. The structures were scaled by 0.998 for PBEsol, which brings the pure host to that functional's own volume. HSE06 began from r²SCAN's spin, at the one k-point (¼, ¼, ¼) and with a coarser grid for the orbitals, and its energies add r²SCAN's change from those to its own mesh and grid. There is no spin–orbit coupling, and no vibration or temperature. Neighbours are listed out to 1.88 Å, or to 1.22 times the nearest one's distance if that is more. The clean fault's and the perfect crystal's values are from smaller cells, with their own meshes and cutoffs. VASP's warning BRMIX is harmless where it comes from starting a charged cell with neutral atoms' densities.", "known_errors": "No segregation energy has been checked against a measurement. Wider or longer cells moved ten guests' energies by 0.003 eV (3%) on average, and at most by 0.019. A search with about three times the starts, and harder shakes, changed one of 32 cases drawn at random by over 0.01 eV: an interstitial H, by 0.08. None of those guests had a lone pair. Any checks and tests that are quoted were made in another program, our DFT code, on like cells. On 33 cases in semiconductors, the two programs' segregation energies differed on average by 0.005 eV (2%) in r²SCAN and 0.004 (2%) in HSE06, and at most by 0.04 of 1.5 eV.", "segregation_energy_on_the_lowest_site_found_in_the_fault's_own_layers_eV": {"r2SCAN": -1.038, "HSE06": -0.989, "PBEsol": -0.976}, "agreement": "The methods agree on the sign. They span 0.062, or 6% of their mean size.", "sites": [{"height_ang": -1.04, "segregation_energy_eV": {"r2SCAN": -1.038, "HSE06": -0.989, "PBEsol": -0.976}, "r2SCAN": {"neighbours_ang": "6 C at 1.721, 6 C at 1.985", "bader_charge_e": 0.8, "gap_on_a_mesh_that_misses_the_band_edges_eV": 4.26}}, {"height_ang": 2.86, "segregation_energy_eV": {"r2SCAN": -0.016}, "r2SCAN": {"neighbours_ang": "4 C at 1.628, 6 C at 1.836", "bader_charge_e": 0.8, "gap_on_a_mesh_that_misses_the_band_edges_eV": 4.16}}, {"height_ang": 3.36, "segregation_energy_eV": {"r2SCAN": -0.009}, "r2SCAN": {"neighbours_ang": "4 C at 1.629, 3 C at 1.832, 3 C at 1.837", "bader_charge_e": 0.8, "gap_on_a_mesh_that_misses_the_band_edges_eV": 4.13}}, {"height_ang": 4.91, "segregation_energy_eV": {"r2SCAN": -0.002}, "r2SCAN": {"neighbours_ang": "4 C at 1.628, 6 C at 1.835", "bader_charge_e": 0.8, "gap_on_a_mesh_that_misses_the_band_edges_eV": 4.07}}, {"height_ang": -9.54, "role": "the reference", "stands_at_eV": 0.0, "r2SCAN": {"neighbours_ang": "4 C at 1.628, 6 C at 1.835", "bader_charge_e": 0.8, "gap_on_a_mesh_that_misses_the_band_edges_eV": 3.92}}], "clean_fault_r2SCAN": {"energy_mJ_per_m2": 287, "expansion_along_the_normal_ang": 0.058, "volume_for_each_site_ang3": 5.66}, "perfect_crystal_r2SCAN": {"space_group": "Fd-3m (227)", "unstrained_cell_to_which_the_indices_refer": {"a_ang": 3.561, "b_ang": 3.561, "c_ang": 3.561, "alpha": 90.0, "beta": 90.0, "gamma": 90.0}, "bulk_modulus_at_fixed_shape_and_sites_GPa": 452, "unstrained_gap_on_its_own_denser_mesh_eV": 4.36}, "structures_r2SCAN": {"about": "The atoms are those nearest the guest, in Å from it, with z along the fault's normal.", "cell_ang": [[7.554, -4.361, 0.0], [0.0, 8.722, 0.0], [0.0, 0.0, 22.672]], "at_a_height_of_-1.04_ang": ["Li 0.000 0.000 0.000", "C 1.315 0.759 0.809", "C 0.000 -1.518 0.809", "C -1.315 0.759 0.809", "C 1.314 0.758 -0.814", "C 0.000 -1.517 -0.814", "C -1.314 0.759 -0.814", "C -1.282 -0.740 -1.322", "C -1.283 -0.740 1.321", "C 1.283 -0.740 -1.322", "C 1.283 -0.741 1.321", "C 0.000 1.481 -1.322", "C 0.000 1.481 1.321"], "at_the_reference": ["Li 0.000 0.000 0.000", "C 1.328 0.767 -0.547", "C 0.000 -1.533 -0.547", "C -1.327 0.767 -0.547", "C 0.000 0.000 1.629", "C 1.296 0.749 1.059", "C 0.000 -1.497 1.059", "C -1.297 0.749 1.059", "C -1.295 -0.748 -1.065", "C 1.295 -0.748 -1.065", "C 0.000 1.496 -1.065"]}, "run_times": ["r²SCAN relaxation of the perfect crystal, in VASP (2 atoms): 87 s on 16 vCPUs (AMD EPYC).", "r²SCAN relaxation of a fault, with single points of it and of the perfect crystal, in VASP (22 atoms): 213 s on 32 vCPUs (AMD EPYC).", "a search of a guest's sites and forms on the learned potential PET-MAD (264 atoms): 310 s on 16 vCPUs (AMD EPYC).", "r²SCAN runs of the wide cell without a guest, in VASP, 2 runs (264 atoms): 942 to 15,160 s each on 32 vCPUs (AMD EPYC).", "r²SCAN relaxation and single point of a guest at one site, in VASP, 13 runs (265 atoms): 7,186 to 15,594 s each on 32 vCPUs (AMD EPYC, Intel Xeon).", "HSE06 single points on r²SCAN's structures, in VASP, 2 runs (265 atoms): 1,837 to 1,973 s each on 32 vCPUs (AMD EPYC).", "PBEsol search for the perfect crystal's volume, in VASP (2 atoms): 15 s on 16 vCPUs (AMD EPYC).", "PBEsol single points on r²SCAN's structures, in VASP, 2 runs (265 atoms): 510 to 638 s each on 32 vCPUs (AMD EPYC, Intel Xeon)."]}